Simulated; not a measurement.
{"formula": "La2(SeO4)3", "space_group": "R-3c", "property": "orbital make-up of the electronic states", "method": {"name": "r²SCAN, with Löwdin's projections of the states", "program": "our DFT code", "known_error": "In our tests on 61 crystals, our DFT code and VASP agreed within 0.05 eV on a centre and 1 point on a share nine times in ten, but another choice of orbitals often changes a share by 10 to 60% of itself, and typically moves a centre by 0.1 eV, or by 0.3 for an early metal's d and 0.7 for a metal's p."}, "notes": ["Our DFT code projects the states on free atoms' orbitals, made orthogonal by Löwdin's method, and our own script averages over energy, so counts and shares are approximate.", "A shell's centre is the mean energy of the middle 80% of its filled states, over all its element's atoms, and its marks are the means around their 10% and 90% points. Its count includes its share of the bonds, so a formally empty shell has one too.", "What a shell has below the lowest energy that is counted, as in the 2s bands of N, O and F, is left out, so its count can be short.", "Energies are from the valence-band top, and states are counted down to −12 eV. A shell may have gaps between its marks, so its centre is a mean and needn't be a level. Weight in a distant band can pull a mark far out, and the centre too.", "The shares of the highest filled and the lowest empty state are means over any states that are degenerate with them. Those within 0.3 eV can differ, since a flatter band nearby can outweigh that state.", "The rest of the states lies in shells that aren't named, such as most elements' outer s, or in no orbital, as between the atoms. At the lowest empty state it is so large that the named shells are a poor description. Most metals' empty p shells aren't projected on, so their neighbours' counts and shares take in part of that weight.", "The d shell of La is wide enough to take in part of the neighbours' states, so its weight in the filled states can be too high.", "The f shell of La is empty in the free atom, so its count is mixed in from other states, and its weight in the filled states depends much on the projection.", "r²SCAN puts the empty f levels of La too low, so their share of the lowest empty states can be too high.", "These states are calculated without spin–orbit coupling, which would split Se 4p.", "The remaining notes are on the crystal's structure and ground state.", "The gap in r²SCAN is typically 20 to 30% too narrow, by our tests."], "caution": "The crystal's structure or ground state is in some doubt; see the notes after the results.", "values": {"filled_shells": {"La 5d": {"electrons_per_atom": 1.0, "centre_eV": -2.85, "lower_mark_eV": -7.2, "upper_mark_eV": -0.6}, "La 4f": {"electrons_per_atom": 0.2, "centre_eV": -1.81, "lower_mark_eV": -5.2, "upper_mark_eV": -0.2}, "Se 4p": {"electrons_per_atom": 1.3, "centre_eV": -4.92, "lower_mark_eV": -5.4, "upper_mark_eV": -3.5}, "O 2p": {"electrons_per_atom": 4.8, "centre_eV": -1.72, "lower_mark_eV": -5.2, "upper_mark_eV": -0.2}}, "shares_within_0.3_eV_of_the_valence_band_top_percent": {"O 2p": 98, "La 4f": 1, "the rest": 1}, "shares_within_0.3_eV_of_the_conduction_band_bottom_percent": {"La 4f": 30, "O 2p": 23, "La 5d": 10, "the rest": 36}, "shares_of_the_highest_filled_state_percent": {"O 2p": 99, "the rest": 1}, "shares_of_the_lowest_empty_state_percent": {"O 2p": 29, "La 5d": 22, "La 4f": 6, "the rest": 42}}, "structure": {"cell": {"a": 10.018, "c": 25.854}, "sites": [["La", "12c", 0, 0, 0.1426], ["Se", "18e", 0.2806, 0, 0.25], ["O", "36f", 0.0338, 0.2161, 0.9065], ["O", "36f", 0.0323, 0.2033, 0.1992]], "relaxed_in": "r²SCAN", "starting_structure": "a guess, made by putting other elements into another crystal's structure, and relaxing or resizing it with learned potentials"}, "ground_state": {"method": "r²SCAN", "program": "our DFT code", "energy_above_hull_meV_per_atom": 31, "magnetic_order": "none"}, "notes_on_the_results": {"notes": ["The remaining notes are on the crystal's structure and ground state.", "The crystal lies 31 meV per atom above another structure of this formula, one built by analogy with a form of Pr₂S₃O₁₂, in space group C2/c."]}, "run_times": {"this_property": ["Our DFT code, r²SCAN single point with density of states (34 atoms, 3×3×3 k-mesh, 7×7×7 k-mesh for the density of states): 44 s on 16 vCPUs (AMD EPYC)."]}}